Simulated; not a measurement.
{"formula": "LaYPd4Ga2", "space_group": "Pmc2_1", "property": "Bader charges", "method": {"name": "r²SCAN, with Bader's analysis of the density", "program": "our DFT code", "known_error": "In our tests on over 100 crystals, our DFT code's and VASP's mean charges of an element differed by 0.01 e in the median, and by about 0.3 e at most, in perchlorates, where our DFT code's match a calculation with all the electrons."}, "notes": ["Sites are numbered by element in the order of the structure's list, and are given only where an element's atoms differ by 0.05 e or more.", "A Bader charge is not an oxidation state: in a salt it's usually smaller, and in an alloy it also counts how the atoms share the space.", "Our own script averages the atoms' charges, and gives any maximum of the density on a bond between two like atoms of a non-metal or metalloid to those atoms.", "Electrons between the atoms, as in an electride, count as an atom's unless the density has a maximum there."], "values": {"mean_charges_e": {"La": 1.5, "Y": 1.76, "Pd": -0.88, "Ga": 0.12}, "charges_of_unlike_sites_e": {"Ga1": 0.16, "Ga2": 0.08}, "mean_basin_volumes_Å3": {"La": 21.1, "Y": 15.6, "Pd": 21.3, "Ga": 15.1}}, "structure": {"cell": {"a": 7.079, "b": 5.743, "c": 7.486}, "sites": [["La", "2a", 0, 0.101, 0], ["Y", "2b", 0.5, 0.4026, 0.0653], ["Pd", "4c", 0.201, 0.3475, 0.3571], ["Pd", "4c", 0.3059, 0.1737, 0.714], ["Ga", "2a", 0, 0.402, 0.6504], ["Ga", "2b", 0.5, 0.1011, 0.4106]], "relaxed_in": "r²SCAN", "starting_structure": "a guess, made by putting other elements into another crystal's structure, and relaxing or resizing it with learned potentials"}, "ground_state": {"method": "r²SCAN", "program": "our DFT code", "energy_above_hull_meV_per_atom": 5, "magnetic_order": "none"}, "run_times": {"this_property": ["Our DFT code, r²SCAN single point with Bader charges (16 atoms, 300 k-points): 47 s on 16 vCPUs (AMD EPYC)."]}}